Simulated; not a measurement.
{"series": "Reactions of NbH3Cp2 in the gas: exchange at Nb–Cp", "what_changes": "the other molecule", "about": "These values are gathered from the members' own records, and the series may have further members that aren't given here. A pair of members is compared in the methods that have both. The methods disagree on it if two put it in opposite orders, each by more than any stated margin, and it's otherwise too close to tell if one is within that margin. Signs are counted likewise. A percentage is null where the mean size is within the margin. Agreement between methods doesn't show that they're right.", "quantities": [{"quantity": "the reaction's enthalpy at 298 K, in kJ/mol", "methods_and_checks": ["Single points in def2-TZVPD in PySCF, on ωB97X-D3(BJ) structures (or in a few cases ωB97X-V's) that the learned potential OrbMol-v2 proposed, with harmonic thermal terms. Each is one reaction of free molecules in the gas, which was listed by rule, and the pair may react faster in another way. Against measurements on small molecules, ωB97M-V missed three of our five marks. Its reaction enthalpies are off by 7 kJ/mol on average (8%) in 27 cases with no transition metal, which passed, and by 20 (24%) in 14 with one, which missed. Its 16 rates of abstraction are off threefold on average, which passed. Its 12 other rates are off twentyfold, and their changes between like cases by 106%, which missed. The worst are its only two of transition metals: Ti(NMe2)4 with NH3 is ten million times too slow, for no known reason, and Fe(CO)4 with H2, which changes spin, 20,000 times too fast. Its 20 activation energies are off by 7 kJ/mol (42%), which missed. In that order CCSD(T), which lacks that Ti case, is off by 6%, 16%, elevenfold, eightfold and 21%. Four more cases have no calculated rate. Nearly all the rates are of silanes and germanes, and none is of Mo, W, Ru, Rh or Ir, nor of an exchange between centres, a silylation, an addition to an oxo or a transfer of O."], "members": [{"member": "NbH3Cp2 + Al(CH3)3 → NbH3(CH3)Cp + Al(CH3)2Cp (Cp is cyclopentadienyl, C5H5)", "note": "Its own record has doubts.", "ωB97M-V": 214.1, "PW6B95-D3(BJ)": 215.4, "PBE0-D3(BJ)": 215.8, "r²SCAN-D4": 205.2}, {"member": "NbH3Cp2 + AlCl3 → NbH3CpCl + AlCpCl2 (Cp is cyclopentadienyl, C5H5)", "note": "Its own record has doubts.", "ωB97M-V": 134.2, "PW6B95-D3(BJ)": 129.6, "PBE0-D3(BJ)": 129.0, "r²SCAN-D4": 123.5}, {"member": "NbH3Cp2 + AlH3 → NbH4Cp + AlH2Cp (Cp is cyclopentadienyl, C5H5)", "ωB97M-V": 221.1, "PW6B95-D3(BJ)": 222.5, "PBE0-D3(BJ)": 222.9, "r²SCAN-D4": 215.1}, {"member": "NbH3Cp2 + CH3OH → NbH3(CH3O)Cp + CpH (Cp is cyclopentadienyl, C5H5)", "ωB97M-V": 96.7, "PW6B95-D3(BJ)": 105.2, "PBE0-D3(BJ)": 103.3, "r²SCAN-D4": 84.8}, {"member": "NbH3Cp2 + HCOOH → NbH3(HCOO)Cp + CpH (Cp is cyclopentadienyl, C5H5)", "note": "Its own record has doubts.", "ωB97M-V": 93.1, "PW6B95-D3(BJ)": 103.2, "PBE0-D3(BJ)": 102.7, "r²SCAN-D4": 84.5}, {"member": "NbH3Cp2 + HCl → NbH3CpCl + CpH (Cp is cyclopentadienyl, C5H5)", "ωB97M-V": 83.2, "PW6B95-D3(BJ)": 88.9, "PBE0-D3(BJ)": 84.2, "r²SCAN-D4": 72.4}, {"member": "NbH3Cp2 + HI → NbH3CpI + CpH (Cp is cyclopentadienyl, C5H5)", "note": "Its own record has doubts.", "ωB97M-V": 92.7, "PW6B95-D3(BJ)": 94.8, "PBE0-D3(BJ)": 88.5, "r²SCAN-D4": 81.8}, {"member": "NbH3Cp2 + N2H4 → NbH3(NH2NH)Cp + CpH (Cp is cyclopentadienyl, C5H5)", "ωB97M-V": 109.3, "PW6B95-D3(BJ)": 119.7, "PBE0-D3(BJ)": 116.4, "r²SCAN-D4": 99.2}], "agreement": {"margin": 4.0, "all methods": {"on_each_member's_sign": {"agree": 8, "disagree": 0}, "on_each_pair's_order": {"agree": 25, "disagree": 0, "too_close_to_tell": 3}}, "PW6B95-D3(BJ) against ωB97M-V": {"on_each_member's_sign": {"agree": 8, "disagree": 0}, "on_each_pair's_order": {"agree": 25, "disagree": 0, "too_close_to_tell": 3}, "mean_difference": 4.36, "mean_absolute_difference_as_percent_of_the_mean_size": 4.2, "mean_absolute_difference_in_changes_between_members_as_percent_of_their_mean_size": 10.2}, "PBE0-D3(BJ) against ωB97M-V": {"on_each_member's_sign": {"agree": 8, "disagree": 0}, "on_each_pair's_order": {"agree": 25, "disagree": 0, "too_close_to_tell": 3}, "mean_difference": 2.3, "mean_absolute_difference_as_percent_of_the_mean_size": 3.6, "mean_absolute_difference_in_changes_between_members_as_percent_of_their_mean_size": 10.4}, "r²SCAN-D4 against ωB97M-V": {"on_each_member's_sign": {"agree": 8, "disagree": 0}, "on_each_pair's_order": {"agree": 25, "disagree": 0, "too_close_to_tell": 3}, "mean_difference": -9.74, "mean_absolute_difference_as_percent_of_the_mean_size": 7.5, "mean_absolute_difference_in_changes_between_members_as_percent_of_their_mean_size": 3.5}}}, {"quantity": "the enthalpy of the fastest path's highest saddle over the free reactants at 298 K, in kJ/mol", "methods_and_checks": ["Single points in def2-TZVPD in PySCF, on ωB97X-D3(BJ) structures (or in a few cases ωB97X-V's) that the learned potential OrbMol-v2 proposed, with harmonic thermal terms. Each is one reaction of free molecules in the gas, which was listed by rule, and the pair may react faster in another way. Against measurements on small molecules, ωB97M-V missed three of our five marks. Its reaction enthalpies are off by 7 kJ/mol on average (8%) in 27 cases with no transition metal, which passed, and by 20 (24%) in 14 with one, which missed. Its 16 rates of abstraction are off threefold on average, which passed. Its 12 other rates are off twentyfold, and their changes between like cases by 106%, which missed. The worst are its only two of transition metals: Ti(NMe2)4 with NH3 is ten million times too slow, for no known reason, and Fe(CO)4 with H2, which changes spin, 20,000 times too fast. Its 20 activation energies are off by 7 kJ/mol (42%), which missed. In that order CCSD(T), which lacks that Ti case, is off by 6%, 16%, elevenfold, eightfold and 21%. Four more cases have no calculated rate. Nearly all the rates are of silanes and germanes, and none is of Mo, W, Ru, Rh or Ir, nor of an exchange between centres, a silylation, an addition to an oxo or a transfer of O."], "members": [{"member": "NbH3Cp2 + Al(CH3)3 → NbH3(CH3)Cp + Al(CH3)2Cp (Cp is cyclopentadienyl, C5H5)", "note": "Its own record has doubts.", "ωB97M-V": 148.4, "PW6B95-D3(BJ)": 135.4, "PBE0-D3(BJ)": 138.8, "r²SCAN-D4": 134.4}, {"member": "NbH3Cp2 + AlCl3 → NbH3CpCl + AlCpCl2 (Cp is cyclopentadienyl, C5H5)", "note": "Its own record has doubts.", "ωB97M-V": 74.7, "PW6B95-D3(BJ)": 66.2, "PBE0-D3(BJ)": 63.9, "r²SCAN-D4": 65.9}, {"member": "NbH3Cp2 + AlH3 → NbH4Cp + AlH2Cp (Cp is cyclopentadienyl, C5H5)", "ωB97M-V": 76.0, "PW6B95-D3(BJ)": 61.3, "PBE0-D3(BJ)": 59.7, "r²SCAN-D4": 58.1}, {"member": "NbH3Cp2 + CH3OH → NbH3(CH3O)Cp + CpH (Cp is cyclopentadienyl, C5H5)", "ωB97M-V": 150.3, "PW6B95-D3(BJ)": 152.8, "PBE0-D3(BJ)": 141.5, "r²SCAN-D4": 120.5}, {"member": "NbH3Cp2 + HCOOH → NbH3(HCOO)Cp + CpH (Cp is cyclopentadienyl, C5H5)", "note": "Its own record has doubts.", "ωB97M-V": 161.0, "PW6B95-D3(BJ)": 161.8, "PBE0-D3(BJ)": 151.1, "r²SCAN-D4": 131.7}, {"member": "NbH3Cp2 + HI → NbH3CpI + CpH (Cp is cyclopentadienyl, C5H5)", "note": "Its own record has doubts.", "ωB97M-V": 143.1, "PW6B95-D3(BJ)": 130.2, "PBE0-D3(BJ)": 124.7, "r²SCAN-D4": 124.5}, {"member": "NbH3Cp2 + N2H4 → NbH3(NH2NH)Cp + CpH (Cp is cyclopentadienyl, C5H5)", "ωB97M-V": 133.5, "PW6B95-D3(BJ)": 132.3, "PBE0-D3(BJ)": 118.2, "r²SCAN-D4": 99.6}], "agreement": {"margin": 4.0, "all methods": {"on_each_member's_sign": {"agree": 7, "disagree": 0}, "on_each_pair's_order": {"agree": 15, "disagree": 1, "too_close_to_tell": 5}}, "PW6B95-D3(BJ) against ωB97M-V": {"on_each_member's_sign": {"agree": 7, "disagree": 0}, "on_each_pair's_order": {"agree": 17, "disagree": 0, "too_close_to_tell": 4}, "mean_difference": -6.71, "mean_absolute_difference_as_percent_of_the_mean_size": 6.0, "mean_absolute_difference_in_changes_between_members_as_percent_of_their_mean_size": 21.5}, "PBE0-D3(BJ) against ωB97M-V": {"on_each_member's_sign": {"agree": 7, "disagree": 0}, "on_each_pair's_order": {"agree": 19, "disagree": 0, "too_close_to_tell": 2}, "mean_difference": -12.7, "mean_absolute_difference_as_percent_of_the_mean_size": 10.0, "mean_absolute_difference_in_changes_between_members_as_percent_of_their_mean_size": 11.3}, "r²SCAN-D4 against ωB97M-V": {"on_each_member's_sign": {"agree": 7, "disagree": 0}, "on_each_pair's_order": {"agree": 17, "disagree": 0, "too_close_to_tell": 4}, "mean_difference": -21.8, "mean_absolute_difference_as_percent_of_the_mean_size": 17.2, "mean_absolute_difference_in_changes_between_members_as_percent_of_their_mean_size": 28.0}}}]}